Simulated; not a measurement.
{"formula": "Ba2P3", "space_group": "P2_1/c", "property": "Bader charges", "method": {"name": "r²SCAN+rVV10, with Bader's analysis of the density", "program": "our DFT code", "known_error": "In our tests on over 100 crystals, our DFT code's and VASP's mean charges of an element differed by 0.01 e in the median, and by about 0.3 e at most, in perchlorates, where our DFT code's match a calculation with all the electrons."}, "notes": ["Sites are numbered by element in the order of the structure's list, and are given only where an element's atoms differ by 0.05 e or more.", "A Bader charge is not an oxidation state: in a salt it's usually smaller, and in an alloy it also counts how the atoms share the space.", "Our own script averages the atoms' charges, and gives any maximum of the density on a bond between two like atoms of a non-metal or metalloid to those atoms."], "caution": "The crystal's structure or ground state is in some doubt; see the notes after the results.", "structure": {"cell": {"a": 6.425, "b": 12.134, "c": 14.439, "beta": 90.89}, "sites": [["Ba", "4e", 0.0598, 0.0196, 0.2654], ["Ba", "4e", 0.2439, 0.6239, 0.5185], ["Ba", "4e", 0.2553, 0.1258, 0.487], ["Ba", "4e", 0.4373, 0.7295, 0.2736], ["P", "4e", 0.0405, 0.2425, 0.6615], ["P", "4e", 0.1237, 0.2027, 0.8088], ["P", "4e", 0.2285, 0.1373, 0.0794], ["P", "4e", 0.2639, 0.6087, 0.0891], ["P", "4e", 0.3715, 0.0561, 0.8169], ["P", "4e", 0.4568, 0.0094, 0.6727]], "relaxed_in": "r²SCAN+rVV10", "starting_structure": "a guess, made by putting other elements into another crystal's structure, and relaxing or resizing it with learned potentials"}, "values": {"mean_charges_e": {"Ba": 1.32, "P": -0.88}, "charges_of_unlike_sites_e": {"Ba1": 1.29, "Ba2": 1.38, "Ba3": 1.31, "Ba4": 1.29, "P1": -0.75, "P2": -0.71, "P3": -1.18, "P4": -1.17, "P5": -0.72, "P6": -0.74}, "mean_basin_volumes_Å3": {"Ba": 27.5, "P": 28.6}}, "ground_state": {"method": "r²SCAN+rVV10", "program": "our DFT code", "energy_above_hull_meV_per_atom": 34, "magnetic_order": "none"}, "notes_on_the_results": {"notes": ["The remaining notes are on the crystal's structure and ground state.", "At its size, the gap in r²SCAN+rVV10 is typically 20 to 40% too narrow, by our tests, and can be under half the real one."]}, "run_times": {"this_property": ["Our DFT code, r²SCAN+rVV10 single point with Bader charges (40 atoms, 40 k-points): 46 s on 16 vCPUs (AMD EPYC)."]}}